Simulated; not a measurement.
{"material": "Fm-3m ErAs(100) on R3m MoS₂(0001)", "family": "metals on semiconductors and insulators", "design": {"substrate": "MoS2 R3m", "film": "ErAs", "fit": 1}, "method": "One abrupt interface between two stoichiometric slabs in vacuum, at 0 K, with the film strained to the substrate. Indices are on the axes of each space group's standard setting. Each crystal was relaxed beforehand in r²SCAN+rVV10 in VASP. The learned potential PET-MAD ranked its faces and endings, and with D3 chose the arrangement, and but for magnetic metals and some other magnets set the film's thinning and inner displacements and each slab's far face, which DFT holds as they are. r²SCAN+rVV10 in our DFT code (PAW, 480 eV, dipole correction) relaxed up to 6 Å on each side of the interface, and the same atoms of each slab alone, for up to three pairs of endings. The values are those of the pair with the highest work of separation less the cost of its two cuts, which is the potential's less what the bare slabs gain in DFT. Band edges are those of the unstrained bulk crystals in HSE06, plus any spin–orbit shift from r²SCAN in VASP, lined up by the atoms' potentials in each slab's middle, and followed to the interface along any field there.", "check_against_measurements": {"summary": "The barriers were compared with published measurements on 249 pairs, whatever face was measured and with a pair's two barriers related by its measured gap, and were 0.45 eV off for electrons and 0.53 for holes (root mean square), with the largest misses on wide gaps. Their differences between two substrates under one metal beat predicting none, though for electrons only narrowly without the gaps of over 5 eV, but those between two metals on one substrate didn't: they were 0.44 eV off against 0.38, though 70% of those measured at 0.2 eV or more had the right sign. The works were compared with those of 62 pairs, mostly from liquid drops on ceramics or glass and then raised by 28% (the median by which the solid metals' calculated surface energies exceed their liquids' measured surface tensions), and were 0.76 J/m² too high on average, most of all on nitrides, SiC and diamond, and their differences were worse than predicting none (1.04 against 0.54 J/m²). The dipole is unchecked. Where two metals' barriers were calculated to differ by 0.65 eV or more, the measured difference was typically a third of that, so a ranking of metals is the calculation's, and may not hold in real contacts. The 25 electron barriers that were calculated at 0.6 eV or less, with 1.5 eV or more for holes, were 0.5 eV too low on average. About a fifth of the library was added after this comparison: most of its magnets, ordered alloys and semimetals, every crystal of over 24 atoms, and those with Pr, Nd or a noble gas. Eleven electron barriers with those metals, seven of them Cr's, were then 0.77 eV off, or 0.43 without Cr on BN, which was 2.2 eV too low. Three more were stopped unfinished.", "properties": {"electron barrier": {"bar": "missed, with an error in a change of substrate of 0.63 eV, against a bar of 0.40 and 1.31 for predicting no change", "least_change_taken_as_resolved": "0.65 eV"}, "hole barrier": {"bar": "missed, with an error in a change of substrate of 0.80 eV, against a bar of 0.40 and 1.71 for predicting no change", "least_change_taken_as_resolved": "0.8 eV"}}, "failed": {"a barrier's change between two metals on one substrate": "an error of 0.44 eV, against a bar of 0.40 and 0.38 for predicting no change", "work of separation": "an error in a change of 1.04 J/m², against a bar of 0.45 and 0.54 for predicting no change"}}, "known_limit": "Against measurements of liquid metals on crystals with a gap, this method's works of separation did worse than predicting no change. They are those of ideal, clean faces, and can be many times the measured ones, above all on diamond, SiC and nitrides. Where our DFT code holds a lanthanide's 4f shell in the core, it uses pslibrary's PAW files with an added f projector. That projector was set by agreement with VASP, so a repeat in VASP isn't wholly independent. Our DFT code often warns that a k-mesh, which is shifted off Γ, lacks the crystal's symmetry. For 107 bulk crystals with that warning, the HSE06 gaps were within 0.1 eV of VASP's. Its effect on the slabs is untested.", "warnings": ["The 4f electrons of Er are held in the core, as for a trivalent atom, by pslibrary's PAW files with an added f projector that was set by agreement with VASP.", "Nothing tests how far the two crystals would react in time, or whether this interface could be grown. Other faces, endings or oxygen contents can give very different values."], "caution": "Some of these results are doubtful; see the notes after them.", "substrate": {"formula": "MoS2", "space_group": "R3m", "lattice_lengths_A": [3.178, 3.178, 18.608], "face": "(0001)", "cells_in_the_ending": 1, "outer_planes_before_relaxing": "S, Mo at 1.6 Å", "on_the_relaxed_bare_face": "each element's outermost atom lies at a depth of 0.0 Å for S and 1.6 Å for Mo", "hse06_gap_eV": 1.41, "r2scan_rvv10_gap_without_spin_orbit_coupling_eV": 1.02, "spin_orbit_coupling_included": true, "bare_ionisation_energy_eV": 5.74, "bare_electron_affinity_eV": 4.33}, "film": {"formula": "ErAs", "space_group": "Fm-3m", "lattice_lengths_A": [5.739, 5.739, 5.739], "face": "(100)", "cells_in_the_ending": 1, "outer_planes_before_relaxing": "ErAs, ErAs at 2.9 Å", "on_the_relaxed_bare_face": "each element's outermost atom lies at a depth of 0.0 Å for As and 0.2 Å for Er", "note": "The lattice lengths are the unstrained crystal's, and the bare levels the strained film's.", "bare_work_function_eV": 4.09}, "fit": "5 cells of ErAs(100) on 9 of MoS₂(0001), with [001] along [10-10], in 78.7 Å² and 158 atoms; the film is strained by −0.3% and −4.1% in the plane and +0.8% along its normal", "values": {"electron_barrier_eV": 0.3, "hole_barrier_eV": 1.11, "work_of_separation_J_per_m2": 0.43, "shortest_distance_across_A": 3.42, "interface_dipole_eV": -0.54}, "standard_errors": {}, "definitions": {"electron_barrier_eV": "The substrate's conduction edge less the Fermi level.", "hole_barrier_eV": "The Fermi level less the substrate's valence edge.", "work_of_separation_J_per_m2": "The energy to part the interface into two relaxed slabs, with the film still strained.", "shortest_distance_across_A": "The shortest distance between an atom of the substrate and one of the film.", "interface_dipole_eV": "How far joining raises the film's levels against the substrate's, from where a common vacuum level puts them."}, "search": ["the learned potential PET-MAD, with D3's dispersion, relaxed 32 placings, and has a work of separation of 0.63 J/m² for this one", "MoS₂ ends, before relaxing and in one cell of its face, in S, Mo at 1.6 Å", "ErAs ends, before relaxing and in one cell of its face, in ErAs, ErAs at 2.9 Å", "the potential has no spin, and was given Y in place of Er"], "other_endings": [], "bonding": "shortest distance across 3.42 Å (As–S, the film's atom first); contacts within 1.17 times their covalent radii and 0.7 Å of both atoms' shortest: Er–S 1.3 per nm² at 3.43 Å", "structure": {"cell_A": [[0.0, 5.504, 0.0], [-14.299, -2.752, 0.0], [0.0, 0.0, 50.4]], "symbols": "S Mo S S Mo S S Mo S S Mo S S Mo S S Mo S S Mo S S Mo S S Mo S S Mo S S Mo S S Mo S S Mo S S Mo S S Mo S S Mo S S Mo S S Mo S S Mo S S Mo S S Mo S S Mo S S Mo S S Mo S S Mo S S Mo S S Mo S S Mo S S Mo S S Mo S S Mo S S Mo S S Mo S S Mo S S Mo S S Mo S Er As Er As Er As Er As Er As Er As Er As Er As Er As Er As Er As Er As Er As Er As Er As Er As Er As Er As Er As Er As Er As Er As Er As Er As Er As", "substrate_atoms": 108, "positions_from_the_learned_potential_A": [[-11.12, 0.93, 6.95], [-11.12, 2.76, 8.51], [-11.12, 0.93, 10.06], [-12.71, 0.0, 13.09], [-12.71, 1.83, 14.65], [-12.71, 0.0, 16.2], [-12.71, 1.83, 19.3], [-11.12, 0.92, 20.85], [-12.71, 1.83, 22.41], [-11.12, 0.92, 25.41], [-11.12, 2.76, 26.96], [-11.12, 0.95, 28.52], [-7.95, 0.93, 6.95], [-7.95, 2.76, 8.51], [-7.95, 0.93, 10.06], [-9.53, 0.0, 13.09], [-9.53, 1.83, 14.65], [-9.53, 0.0, 16.2], [-9.53, 1.83, 19.3], [-7.94, 0.92, 20.85], [-9.53, 1.83, 22.41], [-7.93, 0.9, 25.42], [-7.94, 2.73, 26.98], [-7.94, 0.88, 28.54], [-9.53, -1.83, 6.95], [-9.54, 0.01, 8.51], [-9.53, -1.82, 10.06], [-11.12, 2.75, 13.09], [-11.12, -0.92, 14.65], [-11.12, 2.75, 16.2], [-11.12, -0.92, 19.3], [-9.53, 3.67, 20.85], [-11.12, -0.92, 22.41], [-9.52, 3.67, 25.41], [-9.53, -0.0, 26.97], [-9.52, -1.83, 28.53], [-4.77, 0.93, 6.95], [-4.77, 2.76, 8.51], [-4.77, 0.93, 10.06], [-6.36, 0.0, 13.09], [-6.36, 1.83, 14.65], [-6.36, 0.0, 16.2], [-6.36, 1.83, 19.3], [-4.77, 0.92, 20.85], [-6.36, 1.83, 22.41], [-4.77, 0.92, 25.42], [-4.76, 2.76, 26.97], [-4.76, 0.94, 28.53], [-6.36, 3.68, 6.95], [-6.36, 0.01, 8.51], [-6.36, 3.68, 10.06], [-7.94, 2.75, 13.09], [-7.94, -0.92, 14.65], [-7.94, 2.75, 16.2], [-7.94, -0.92, 19.3], [-6.36, 3.67, 20.85], [-7.94, -0.92, 22.41], [-6.35, 3.66, 25.42], [-6.35, -0.02, 26.99], [-6.36, 3.64, 28.54], [-1.59, 0.93, 6.95], [-1.59, 2.76, 8.51], [-1.59, 0.93, 10.06], [-3.18, 0.0, 13.09], [-3.18, 1.83, 14.65], [-3.18, 0.0, 16.2], [-3.18, 1.83, 19.3], [-1.59, 0.92, 20.85], [-3.18, 1.83, 22.41], [-1.58, 0.91, 25.42], [-1.58, 2.74, 26.99], [-1.58, 0.9, 28.54], [-3.18, 3.68, 6.95], [-3.18, 0.01, 8.51], [-3.18, 3.68, 10.06], [-4.77, 2.75, 13.09], [-4.77, 4.59, 14.65], [-4.77, 2.75, 16.2], [-4.77, -0.92, 19.3], [-3.18, 3.67, 20.85], [-4.77, -0.92, 22.41], [-3.17, 3.67, 25.42], [-3.17, 0.01, 26.97], [-3.17, 3.69, 28.53], [-12.71, -1.83, 6.95], [-12.71, 0.01, 8.51], [-12.71, -1.82, 10.06], [-0.0, 0.0, 13.09], [-0.0, 1.83, 14.65], [-14.3, -2.75, 16.2], [-0.0, 1.83, 19.3], [-12.71, -1.83, 20.85], [-14.3, -0.92, 22.41], [-12.71, -1.84, 25.41], [-12.7, -0.01, 26.98], [-12.71, -1.84, 28.53], [-0.0, 3.68, 6.95], [-0.0, 0.01, 8.51], [-0.0, 3.68, 10.06], [-1.59, 2.75, 13.09], [-1.59, 4.59, 14.65], [-1.59, 2.75, 16.2], [-1.59, 4.59, 19.3], [-0.0, 3.67, 20.85], [-1.59, 4.59, 22.41], [-14.3, 0.9, 25.42], [-14.29, 2.73, 26.99], [-14.29, 0.88, 28.54], [-5.51, 2.31, 43.28], [-5.5, -0.44, 43.45], [-5.5, -0.44, 40.47], [-5.5, 2.31, 40.44], [-5.5, 2.31, 37.53], [-5.5, -0.44, 37.53], [-5.5, -0.44, 34.59], [-5.5, 2.31, 34.61], [-5.51, 2.31, 31.66], [-5.5, -0.44, 31.74], [-11.23, 2.31, 43.28], [-11.22, -0.44, 43.45], [-11.22, -0.44, 40.47], [-11.22, 2.31, 40.44], [-11.22, 2.31, 37.53], [-11.22, -0.44, 37.53], [-11.22, -0.44, 34.59], [-11.22, 2.31, 34.61], [-11.22, 2.3, 31.65], [-11.23, -0.45, 31.74], [-8.37, -0.44, 43.28], [-8.36, 2.31, 43.45], [-8.36, 2.31, 40.47], [-8.36, -0.44, 40.44], [-8.36, -0.44, 37.53], [-8.36, 2.31, 37.53], [-8.37, 2.31, 34.59], [-8.36, -0.44, 34.61], [-8.36, -0.43, 31.65], [-8.36, 2.32, 31.75], [-2.65, -0.44, 43.28], [-2.64, 2.31, 43.45], [-2.64, 2.31, 40.47], [-2.65, -0.44, 40.44], [-2.64, -0.44, 37.53], [-2.64, 2.31, 37.53], [-2.64, 2.31, 34.59], [-2.65, -0.44, 34.61], [-2.64, -0.44, 31.65], [-2.64, 2.31, 31.75], [-14.09, -0.44, 43.28], [-14.08, 2.31, 43.45], [-14.08, 2.31, 40.47], [-14.08, -0.44, 40.44], [-14.08, -0.44, 37.53], [-14.08, 2.31, 37.53], [-14.08, 2.31, 34.59], [-14.08, -0.44, 34.6], [-14.09, -0.43, 31.65], [-14.08, 2.33, 31.75]], "relaxed_positions_A": [[-11.12, 0.93, 6.95], [-11.12, 2.76, 8.51], [-11.12, 0.93, 10.06], [-12.71, 0.0, 13.09], [-12.71, 1.83, 14.65], [-12.71, 0.0, 16.2], [-12.71, 1.83, 19.3], [-11.12, 0.92, 20.85], [-12.71, 1.83, 22.41], [-11.12, 0.91, 25.45], [-11.12, 2.76, 27.0], [-11.12, 0.94, 28.56], [-7.95, 0.93, 6.95], [-7.95, 2.76, 8.51], [-7.95, 0.93, 10.06], [-9.53, 0.0, 13.09], [-9.53, 1.83, 14.65], [-9.53, 0.0, 16.2], [-9.53, 1.83, 19.3], [-7.94, 0.92, 20.85], [-9.53, 1.83, 22.41], [-7.94, 0.9, 25.46], [-7.94, 2.73, 27.02], [-7.94, 0.88, 28.58], [-9.53, -1.83, 6.95], [-9.54, 0.01, 8.51], [-9.53, -1.82, 10.06], [-11.12, 2.75, 13.09], [-11.12, -0.92, 14.65], [-11.12, 2.75, 16.2], [-11.12, -0.92, 19.3], [-9.53, 3.67, 20.85], [-11.12, -0.92, 22.41], [-9.52, 3.66, 25.45], [-9.53, -0.01, 27.01], [-9.53, -1.84, 28.56], [-4.77, 0.93, 6.95], [-4.77, 2.76, 8.51], [-4.77, 0.93, 10.06], [-6.36, 0.0, 13.09], [-6.36, 1.83, 14.65], [-6.36, 0.0, 16.2], [-6.36, 1.83, 19.3], [-4.77, 0.92, 20.85], [-6.36, 1.83, 22.41], [-4.77, 0.91, 25.45], [-4.76, 2.75, 27.0], [-4.76, 0.93, 28.56], [-6.36, 3.68, 6.95], [-6.36, 0.01, 8.51], [-6.36, 3.68, 10.06], [-7.94, 2.75, 13.09], [-7.94, -0.92, 14.65], [-7.94, 2.75, 16.2], [-7.94, -0.92, 19.3], [-6.36, 3.67, 20.85], [-7.94, -0.92, 22.41], [-6.36, 3.66, 25.46], [-6.35, -0.02, 27.02], [-6.35, 3.64, 28.57], [-1.59, 0.93, 6.95], [-1.59, 2.76, 8.51], [-1.59, 0.93, 10.06], [-3.18, 0.0, 13.09], [-3.18, 1.83, 14.65], [-3.18, 0.0, 16.2], [-3.18, 1.83, 19.3], [-1.59, 0.92, 20.85], [-3.18, 1.83, 22.41], [-1.58, 0.91, 25.46], [-1.59, 2.74, 27.02], [-1.58, 0.89, 28.57], [-3.18, 3.68, 6.95], [-3.18, 0.01, 8.51], [-3.18, 3.68, 10.06], [-4.77, 2.75, 13.09], [-4.77, 4.59, 14.65], [-4.77, 2.75, 16.2], [-4.77, -0.92, 19.3], [-3.18, 3.67, 20.85], [-4.77, -0.92, 22.41], [-3.17, 3.66, 25.45], [-3.17, 0.0, 27.0], [-3.17, 3.68, 28.56], [-12.71, -1.83, 6.95], [-12.71, 0.01, 8.51], [-12.71, -1.82, 10.06], [0.0, 0.0, 13.09], [0.0, 1.83, 14.65], [-14.3, -2.75, 16.2], [0.0, 1.83, 19.3], [-12.71, -1.83, 20.85], [-14.3, -0.92, 22.41], [-12.71, -1.84, 25.45], [-12.7, -0.01, 27.01], [-12.71, -1.84, 28.57], [-0.0, 3.68, 6.95], [-0.0, 0.01, 8.51], [-0.0, 3.68, 10.06], [-1.59, 2.75, 13.09], [-1.59, 4.59, 14.65], [-1.59, 2.75, 16.2], [-1.59, 4.59, 19.3], [0.0, 3.67, 20.85], [-1.59, 4.59, 22.41], [-14.3, 0.9, 25.46], [-14.29, 2.73, 27.02], [-14.29, 0.88, 28.58], [-5.51, 2.33, 43.21], [-5.51, -0.42, 43.38], [-5.5, -0.43, 40.39], [-5.51, 2.33, 40.36], [-5.5, 2.32, 37.46], [-5.5, -0.43, 37.46], [-5.5, -0.43, 34.58], [-5.5, 2.32, 34.59], [-5.51, 2.33, 31.76], [-5.5, -0.43, 31.69], [-11.23, 2.33, 43.21], [-11.22, -0.42, 43.38], [-11.22, -0.43, 40.39], [-11.22, 2.33, 40.36], [-11.22, 2.32, 37.46], [-11.22, -0.43, 37.46], [-11.22, -0.43, 34.58], [-11.22, 2.32, 34.59], [-11.22, 2.31, 31.76], [-11.22, -0.44, 31.69], [-8.37, -0.42, 43.21], [-8.36, 2.33, 43.38], [-8.36, 2.33, 40.39], [-8.37, -0.42, 40.36], [-8.36, -0.43, 37.46], [-8.36, 2.32, 37.46], [-8.36, 2.33, 34.58], [-8.36, -0.43, 34.59], [-8.36, -0.41, 31.76], [-8.36, 2.34, 31.7], [-2.65, -0.42, 43.21], [-2.65, 2.33, 43.38], [-2.64, 2.33, 40.39], [-2.65, -0.42, 40.36], [-2.64, -0.43, 37.46], [-2.64, 2.32, 37.46], [-2.64, 2.32, 34.58], [-2.64, -0.43, 34.59], [-2.64, -0.43, 31.76], [-2.64, 2.32, 31.69], [-14.09, -0.42, 43.21], [-14.08, 2.33, 43.38], [-14.08, 2.33, 40.39], [-14.08, -0.42, 40.36], [-14.08, -0.43, 37.46], [-14.08, 2.32, 37.46], [-14.08, 2.33, 34.58], [-14.08, -0.42, 34.59], [-14.09, -0.41, 31.76], [-14.08, 2.35, 31.7]], "largest_force_eV_per_A": 0.018}, "notes_on_the_results": {"warnings": ["ErAs has few states at its Fermi level, which its faces, strain or doping can therefore move, and it's calculated without spin–orbit coupling."]}, "run_times": ["structure search with the learned potential PET-MAD and D3 (158 atoms): 230 s on 16 vCPUs (AMD EPYC).", "r²SCAN+rVV10 potentials and edges of a bulk crystal in our DFT code (3 atoms): 9 s on 16 vCPUs (AMD EPYC).", "HSE06 band edges of a bulk crystal in our DFT code (3 atoms): 17 s on 16 vCPUs (AMD EPYC).", "r²SCAN+rVV10 relaxation of a slab in our DFT code, 3 runs (50 to 158 atoms): 82 to 1,177 s each on 16 vCPUs (AMD EPYC).", "r²SCAN+rVV10 single point of a slab in our DFT code, 2 runs (108 to 158 atoms): 110 to 582 s each on 60 vCPUs (AMD EPYC).", "r²SCAN+rVV10 single point of a slab in our DFT code (50 atoms): 170 s on 16 vCPUs (AMD EPYC)."]}